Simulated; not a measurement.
{"film": "amorphous In–Zn oxide (In:Zn = 1:2)", "defect": "an added N₂ molecule", "series": "N₂ molecules in amorphous In–Zn oxide (In:Zn = 1:2), from site to site", "method": "Plane-wave PAW DFT in our DFT code, at the one k-point (¼, ¼, ¼) and at the film's own fixed lattice. r²SCAN found the structures, with the middle of a smooth cutoff at 330 eV in the searches and then at 540 eV. HSE06, DD-PBE0 and HISS are single points at those structures, at 510 eV. DD-PBE0 has 1/ε∞ = 0.249 of exact exchange, by the film's calculated ε∞, and HISS is a double range-separated hybrid. An even number of electrons was relaxed without spin, and then tested for a lower magnetic state in r²SCAN, but not in the hybrids. \"HSE06, relaxed\" is no single point, but has each structure converged again in HSE06. At each charge DFT relaxed starting structures about the site. Where a first round of those gave a form of the wanted sort, with an even number of electrons, a learned potential proposed more. The lowest form of that sort was taken, which needn't be the lowest in the cell. Where hops were searched, it then settled, step by step, into any lower minimum that it reaches with its charge kept, either over less than 0.2 eV or, if that minimum is no hop away, by a way no higher than its lowest hop. The film wasn't annealed about it. Only whole, neutral N₂ was searched. The first starts lay within about 3.5 Å of the chosen O, and were followed wherever they relaxed to. No dispersion correction was added, which would lower a molecule's energy in the film. Its turning and rattling are treated as harmonic vibrations, which is crude in a wide void. A hop moves the defect by over 1.5 Å, or changes which anions are bonded to each other. It keeps its charge all the way, and in r²SCAN has a barrier back of at least 0.15 eV. Ways on which the charge leaves for a band weren't aimed at, and don't count. A hop may only cross the void that it's in, and leaving that can take several times as much, so the lowest doesn't show how mobile it is. It starts beside its cell's widest void, so the barriers to leaving that are probably higher than those between narrower places. A hop's barrier is r²SCAN's highest saddle over the start, with no zero-point energy or correction for images. Where it has several, those within 0.1 eV of that one were tested too, and some lower ones, as where its prefactor is large. Its rate adds the waiting time over any of them that lengthens the wait by a quarter or more in some method. An untested one may still be the slowest. A rate is along that one way, and counts no time in any minimum but the start. A hop's end may fall further. A single hop may be undone, so these aren't the activation energies of diffusion. Climbing-image nudged elastic bands (NEBs) ran towards the likeliest neighbouring minima. A saddle was sought at each hump, and any that converged was relaxed down both sides, until saddles, or NEBs with no hump, joined the two ends, or a few rounds had run. The lowest hops found are given, with each sort of end in turn. Rates are from harmonic transition-state theory with quantum modes and no thermal expansion, times Skodje and Truhlar's tunnelling factor for a parabolic barrier. A prefactor is one saddle's rate divided by exp(−barrier/kT), so it includes the zero-point energy, which the barrier leaves out. Every method's rate has r²SCAN's prefactor, in which any other mode within 15 cm⁻¹ of zero counts as 15. The modes are the whole cell's, at the lower cutoff. Structures and charges are r²SCAN's. A way that was still unjoined after a few rounds of NEBs was dropped, unless those put it under every joined hop, in which case more were run. In, Ga and Zn count as bonded to O, F or N within 2.65, 2.35 and 2.5 Å, and to Cl within 0.35 more. Two anions are bonded within 2.1 Å, or 2.3 with Cl. A metal's count of O leaves out an added O₂. Its bond to O is broken or made if it passes that length by 0.15 Å on both sides.", "film's_making": "The film is modelled by 7 cubic, periodic and stoichiometric cells of 156 atoms, with no surface and no hydrogen of their own. A learned potential cooled each from a melt, at 10 K/ps from 1,900 to 700 K, at no pressure. 1 more of this film's cells was dropped for beginning to crystallise. r²SCAN relaxed the cells to zero pressure, though a cube keeps a shear stress of about 1 GPa, and aged them: it put a vacancy (neutral, and +2) or a proton at each O, or a hydride beside each metal atom, relaxed, undid that and relaxed again, and kept any form that was over 0.04 eV lower with no O–O or metal–metal bond. A wider search can still find lower ones. A sputtered or ALD film isn't made so, and its structure may differ.", "known_errors": "At 14 sites of seven such defects in two compositions, r²SCAN's search was repeated with about twice the starts and paths. Two, of F and Cl in an O's place, found lower starts and hadn't ended. Of the others' 14 lowest barriers, eight stayed within 0.05 eV, and six fell, by 3 to 23%, so a lower hop is often missed. Converged again in cells four times as large, in r²SCAN at the lower cutoff, 13 barriers moved by 0.06 eV (root mean square; 4% of their mean), and one of them by about 20%. Another, which moves 26 atoms, didn't converge there. At the same structures, 94 r²SCAN barriers, none of them O₂'s, differed in VASP by 0.05 eV (root mean square; 4% of their mean), and the oxide ion's by 9%. Against the RPA at the same structures, 131 barriers of F, Cl, N₂ and the oxide ion differed by 8% in r²SCAN, 4% in HSE06, 5% in DD-PBE0 and 14% in HISS (root mean squares, over their mean of 1.3 eV). These defects' prefactors weren't tested, and nor was the harmonic approximation.", "lab_check": "We know of no measured barrier or rate that is surely this defect's, so these values are unchecked.", "cell": {"atoms": "In24 Zn48 O84", "side_Å": 12.44, "film's_density_g/cm³": 6.17}, "site": "cell 3, site 130, an O that was chosen beside its cell's widest void", "charges": [{"charge": "0", "start": {"it_is": "an N₂ molecule", "bonds": ["N–N at 1.095 Å"], "its_anions": [{"atom": "N", "its_metals_(and_how_many_O_each_has)": "Zn at 2.07 Å (3 O)", "Bader_charge_e": -0.09}, {"atom": "N", "its_metals_(and_how_many_O_each_has)": "In at 2.62 Å (6 O)", "Bader_charge_e": -0.03}]}, "search": "12 relaxations at neighbouring places, 6 NEBs and 5 saddles, some of which may be the same", "hops": [{"hop": "N₂ moves to another place", "its_move_Å": 2.36, "saddles_on_the_way": 1, "film's_change": {"furthest_move": "N by 2.62 Å", "move_over_0.5_Å": "2 N"}, "saddle": {"its_unstable_mode_moves_most": "N", "bonds": ["N–N at 1.100 Å"], "its_anions": [{"atom": "N", "its_metals_(and_how_many_O_each_has)": "none", "Bader_charge_e": -0.08}, {"atom": "N", "its_metals_(and_how_many_O_each_has)": "Zn at 2.36 Å (3 O)", "Bader_charge_e": -0.03}], "atoms_within_3.5_Å_of_the_moving_N_xyz": "N 0.00 0.00 0.00; N 0.21 -0.71 -0.82; Zn -2.31 -0.32 -0.34; O 0.86 1.97 -1.51; Zn 1.53 -1.52 1.55; O 2.62 -0.40 0.26; O -1.88 0.53 -2.05; O 0.04 -2.79 0.67; Zn 2.47 1.41 -0.51; O -1.55 -0.96 2.27; Zn -0.10 1.00 -2.91; O -3.11 0.89 0.86; O -2.46 -2.23 -0.42; O 1.31 -0.28 3.08; Zn 2.67 -1.61 -1.28; Zn -0.38 3.27 -0.90", "imaginary_wavenumber_cm⁻¹": 87}, "end": {"it_is": "an N₂ molecule", "bonds": ["N–N at 1.103 Å"], "its_anions": [{"atom": "N", "its_metals_(and_how_many_O_each_has)": "Zn at 2.24 Å (4 O)", "Bader_charge_e": -0.1}, {"atom": "N", "its_metals_(and_how_many_O_each_has)": "Zn at 2.23 Å (4 O)", "Bader_charge_e": -0.06}]}, "end_over_the_start_eV": {"r²SCAN": 0.08, "HSE06": 0.13, "DD-PBE0": 0.13, "HISS": 0.19, "HSE06, relaxed": 0.11}, "barrier_eV": {"r²SCAN": 0.29, "HSE06": 0.26, "DD-PBE0": 0.26, "HISS": 0.28, "HSE06, relaxed": 0.27}, "barrier's_range_across_methods": {"eV": 0.02, "percent_of_their_mean": 9}, "zero-point_change_eV": -0.02, "rates": {"100 °C": {"prefactor_THz": 15.0, "log10_of_the_rate_per_second": {"r²SCAN": 9.3, "HSE06": 9.6, "DD-PBE0": 9.6, "HISS": 9.3, "HSE06, relaxed": 9.5}, "range_in_decades": 0.3}, "250 °C": {"prefactor_THz": 14.0, "log10_of_the_rate_per_second": {"r²SCAN": 10.4, "HSE06": 10.6, "DD-PBE0": 10.6, "HISS": 10.4, "HSE06, relaxed": 10.5}, "range_in_decades": 0.2}, "400 °C": {"prefactor_THz": 14.0, "log10_of_the_rate_per_second": {"r²SCAN": 11.0, "HSE06": 11.1, "DD-PBE0": 11.1, "HISS": 11.0, "HSE06, relaxed": 11.1}, "range_in_decades": 0.2}}}], "barriers_of_the_other_hops_that_were_found,_in_r²SCAN_at_the_lower_cutoff_eV": [3.25]}], "note_on_the_runs": "A run of rough relaxations has up to four, with the time of all and the steps of the longest.", "run_times": ["rough r²SCAN relaxations of a search, in our DFT code, 3 runs (158 atoms): 531 to 1,035 s each on 4 vCPUs (AMD EPYC, Intel Xeon).", "rough r²SCAN bands, with their saddles and descents, in our DFT code, 6 runs (158 atoms): 626 to 8,085 s each on 4 vCPUs (AMD EPYC, Intel Xeon).", "r²SCAN saddle search and single point, in our DFT code (158 atoms): 381 s on 8 vCPUs (AMD EPYC).", "single points in HSE06, DD-PBE0, HISS, with the search for lower states, in our DFT code, 2 runs (158 atoms): 633 to 1,023 s each on 16 vCPUs (AMD EPYC, AMD EPYC 9755).", "HSE06 saddle search and single point, in our DFT code (158 atoms): 764 s on 16 vCPUs (AMD EPYC).", "r²SCAN relaxation and single point, in our DFT code (158 atoms): 230 s on 8 vCPUs (AMD EPYC 9755).", "HSE06 relaxation and single point, in our DFT code (158 atoms): 425 s on 16 vCPUs (AMD EPYC).", "the whole cell's rough r²SCAN force constants, by finite differences, in our DFT code, 2 runs (158 atoms): 14,574 to 18,329 s each on 4 vCPUs (AMD EPYC, Intel Xeon)."]}